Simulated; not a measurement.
{"material": "P4₂/mnm GeO₂(101) on P2₁/c La₂Si₂O₇(001)", "family": "junctions of semiconductors and insulators", "design": {"substrate": "La2Si2O7", "film": "GeO2", "fit": 1}, "method": "One abrupt interface between two stoichiometric slabs in vacuum, at 0 K, with the film strained to the substrate. Indices are on the axes of each space group's standard setting. Each crystal was relaxed beforehand in r²SCAN+rVV10 in VASP. The learned potential PET-MAD ranked its faces and endings, and with D3 chose the arrangement, and but for magnetic metals and some other magnets set the film's thinning and inner displacements and each slab's far face, which DFT holds as they are. r²SCAN+rVV10 in our DFT code (PAW, 480 eV, dipole correction) relaxed up to 6 Å on each side of the interface, and the same atoms of each slab alone, for up to three pairs of endings. The values are those of the pair with the highest work of separation less the cost of its two cuts, which is the potential's less what the bare slabs gain in DFT. Band edges are those of the unstrained bulk crystals in HSE06, plus any spin–orbit shift from r²SCAN in VASP, lined up by the atoms' potentials in each slab's middle, and followed to the interface along any field there.", "check_against_measurements": {"summary": "The valence offsets were compared with published measurements on 103 pairs, whatever face was measured, and the conduction offsets on 40, many of them derived from measured gaps. They were 0.91 and 0.93 eV off (root mean square). Half of the valence offsets were within 0.38 eV, but 19 missed by over 1 eV, and the worst by 3.9 eV. Sorted afterwards, those with a face that is said to be made neutral by a partly filled plane, or with a warning of a field, did no better than predicting no change, and those with a gap of over 6 eV were about 1.2 eV off. The work and the dipole are unchecked. About a fifth of the library was added after this comparison: most of its magnets, ordered alloys and semimetals, every crystal of over 24 atoms, and those with Pr, Nd or a noble gas.", "properties": {"valence offset": {"bar": "missed, with a mean error in a change of 0.92 eV, against a bar of 0.35 and 1.76 for predicting no change", "least_change_taken_as_resolved": "0.95 eV"}, "conduction offset": {"bar": "missed, with a mean error in a change of 0.70 eV, against a bar of 0.35 and 1.42 for predicting no change", "least_change_taken_as_resolved": "0.95 eV"}}}, "warnings": ["Only those faces of La₂Si₂O₇ that have small cells were tried, so it may have one of lower energy.", "Nothing tests how far the two crystals would react in time, or whether this interface could be grown. Other faces, endings or oxygen contents can give very different values."], "caution": "Some of these results are doubtful; see the notes after them.", "substrate": {"formula": "La2Si2O7", "space_group": "P2_1/c", "lattice_lengths_A": [5.424, 8.746, 14.177], "face": "(001)", "cells_in_the_ending": 1, "outer_planes_before_relaxing": "LaO₂, SiO at 0.9 Å, LaO₂ at 2.1 Å, O₂ at 2.4 Å", "on_the_relaxed_bare_face": "each element's outermost atom lies at a depth of 0.0 Å for O, 1.0 Å for La and 1.1 Å for Si", "hse06_gap_eV": 6.95, "r2scan_rvv10_gap_without_spin_orbit_coupling_eV": 5.57, "spin_orbit_coupling_included": true, "bare_ionisation_energy_eV": 7.47, "bare_electron_affinity_eV": 0.52}, "film": {"formula": "GeO2", "space_group": "P4_2/mnm", "lattice_lengths_A": [4.4, 4.4, 2.875], "face": "(101)", "cells_in_the_ending": 1, "outer_planes_before_relaxing": "O₂, Ge₂ at 0.7 Å, O₂ at 1.5 Å, O₂ at 2.4 Å", "on_the_relaxed_bare_face": "each element's outermost atom lies at a depth of 0.0 Å for O and 0.9 Å for Ge", "note": "The lattice lengths are the unstrained crystal's, and the bare levels the strained film's.", "hse06_gap_eV": 3.75, "r2scan_rvv10_gap_without_spin_orbit_coupling_eV": 2.51, "spin_orbit_coupling_included": true, "bare_ionisation_energy_eV": 8.5, "bare_electron_affinity_eV": 4.75}, "fit": "2 cells of GeO₂(101) on 1 of La₂Si₂O₇(001), with [10-1] along [100], in 47.4 Å² and 162 atoms; the film is strained by +3.2% and −0.6% in the plane and −0.7% along its normal", "values": {"valence_offset_eV": -0.28, "conduction_offset_eV": -3.47, "work_of_separation_J_per_m2": 1.74, "shortest_distance_across_A": 1.83, "interface_dipole_eV": 0.76, "alignment": "staggered (type II), with the lower conduction edge in GeO₂ and the higher valence edge in La₂Si₂O₇"}, "standard_errors": {}, "definitions": {"valence_offset_eV": "The film's valence edge less the substrate's.", "conduction_offset_eV": "The film's conduction edge less the substrate's.", "work_of_separation_J_per_m2": "The energy to part the interface into two relaxed slabs, with the film still strained.", "shortest_distance_across_A": "The shortest distance between an atom of the substrate and one of the film.", "interface_dipole_eV": "How far joining raises the film's levels against the substrate's, from where a common vacuum level puts them."}, "search": ["the learned potential PET-MAD, with D3's dispersion, relaxed 32 placings of 2 pairs of endings, and has a work of separation of 1.77 J/m² for this one", "La₂Si₂O₇ ends, before relaxing and in one cell of its face, in LaO₂, SiO at 0.9 Å, LaO₂ at 2.1 Å, O₂ at 2.4 Å", "GeO₂ ends, before relaxing and in one cell of its face, in O₂, Ge₂ at 0.7 Å, O₂ at 1.5 Å, O₂ at 2.4 Å"], "other_endings": ["in the same DFT with La₂Si₂O₇ ending in LaO, O at 0.4 Å, SiO at 1.2 Å, LaO₂ at 2.4 Å, which ranks 0.41 J/m² behind: valence offset +0.06 eV, conduction offset −3.13 eV, dipole +2.06 eV and work of separation 1.43 J/m², with a bare ionisation energy of 6.51 eV for La₂Si₂O₇ and Ge–O nearest across (its joined cell's furthest atom, of O, moved 1.39 Å; less sure, for a rearranged joined cell and the start of a reaction or of mixing)"], "bonding": "shortest distance across 1.83 Å (Ge–O, the film's atom first); contacts within 1.17 times their covalent radii and 0.7 Å of both atoms' shortest: Ge–O 4.2 per nm² at 1.83–1.84 Å, O–La 6.3 per nm² at 2.29–2.87 Å", "structure": {"cell_A": [[5.424, 0.0, 0.0], [0.0, 8.746, 0.0], [0.0, 0.0, 53.76]], "symbols": "O O La Si O O La O O O Si Si O O O La O O Si La O O O O La Si O O La O O O Si Si O O O La O O Si La O O O O La Si O O La O O O Si Si O O O La O O Si La O O O O Ge Ge O O O O Ge Ge O O O O Ge Ge O O O O Ge Ge O O O O Ge Ge O O O O Ge Ge O O O O Ge Ge O O O O Ge Ge O O O O Ge Ge O O O O Ge Ge O O O O Ge Ge O O O O Ge Ge O O O O Ge Ge O O O O Ge Ge O O O O Ge Ge O O O O Ge Ge O O", "substrate_atoms": 66, "positions_from_the_learned_potential_A": [[0.54, 3.92, 7.94], [3.5, 3.25, 7.31], [1.68, 2.15, 7.85], [4.41, 4.22, 8.26], [4.05, 5.78, 8.29], [1.25, 6.98, 9.46], [4.32, 7.54, 9.55], [0.1, 1.23, 9.52], [4.15, 3.62, 9.8], [2.94, 1.24, 9.76], [4.28, 2.06, 10.23], [1.47, 6.64, 11.0], [2.85, 7.35, 11.51], [1.41, 5.08, 11.48], [0.22, 7.45, 11.73], [1.46, 0.93, 11.77], [4.53, 1.91, 11.81], [1.96, 2.87, 12.9], [1.58, 4.43, 12.97], [4.2, 7.08, 13.65], [2.81, 5.11, 13.78], [0.22, 4.67, 13.85], [2.73, 0.29, 13.94], [0.14, 0.74, 14.01], [4.17, 2.7, 14.14], [1.37, 0.06, 14.82], [0.98, 7.25, 14.89], [3.78, 6.43, 15.95], [1.49, 5.32, 16.01], [2.77, 3.1, 16.14], [1.54, 0.69, 16.32], [0.18, 3.02, 16.4], [1.55, 2.23, 16.82], [4.07, 6.52, 17.53], [0.01, 5.73, 17.96], [4.07, 8.06, 18.04], [2.84, 5.65, 18.22], [4.12, 3.43, 18.35], [1.83, 2.32, 18.41], [4.63, 1.5, 19.47], [4.24, 8.68, 19.53], [1.44, 6.04, 20.22], [0.05, 8.01, 20.35], [2.88, 8.45, 20.41], [5.39, 4.08, 20.51], [2.8, 3.64, 20.58], [1.41, 1.67, 20.71], [4.03, 4.31, 21.42], [3.62, 5.87, 21.46], [0.88, 6.38, 22.55], [4.21, 7.9, 22.5], [0.05, 1.32, 22.86], [4.19, 3.68, 22.92], [2.86, 1.37, 22.63], [4.12, 2.11, 23.39], [1.26, 6.68, 24.07], [2.59, 7.62, 24.21], [1.67, 5.48, 25.09], [0.03, 7.54, 24.7], [1.61, 1.07, 25.08], [3.82, 1.76, 24.93], [0.87, 3.12, 25.36], [1.3, 4.32, 26.27], [3.77, 6.45, 26.05], [2.75, 4.43, 27.08], [0.17, 5.11, 27.14], [1.48, 5.14, 46.45], [4.2, 4.45, 46.45], [2.72, 4.2, 45.55], [0.01, 5.39, 45.55], [4.4, 6.66, 44.83], [1.69, 7.3, 44.84], [0.29, 4.89, 43.83], [3.01, 4.71, 43.84], [1.58, 3.65, 43.13], [4.29, 5.94, 43.12], [2.8, 6.81, 42.36], [0.09, 7.15, 42.36], [4.19, 5.02, 41.49], [1.48, 4.57, 41.49], [5.41, 3.7, 40.73], [2.7, 5.89, 40.73], [1.17, 6.75, 40.0], [3.88, 7.22, 40.0], [2.61, 5.03, 39.08], [5.33, 4.56, 39.08], [3.79, 3.7, 38.34], [1.08, 5.89, 38.34], [4.97, 6.75, 37.61], [2.26, 7.22, 37.61], [0.99, 5.03, 36.68], [3.7, 4.56, 36.69], [2.17, 3.7, 35.95], [4.88, 5.89, 35.95], [3.35, 6.75, 35.22], [0.63, 7.22, 35.22], [4.79, 5.03, 34.29], [2.08, 4.56, 34.3], [0.54, 3.7, 33.56], [3.25, 5.89, 33.56], [1.76, 6.76, 32.79], [4.46, 7.2, 32.81], [3.18, 5.03, 31.87], [0.45, 4.59, 31.9], [4.33, 3.7, 31.2], [1.67, 5.89, 31.14], [0.18, 6.78, 30.42], [2.9, 7.24, 30.38], [1.59, 5.08, 29.44], [4.25, 4.47, 29.48], [2.87, 3.38, 28.59], [5.4, 5.71, 28.87], [4.33, 6.96, 28.18], [2.33, 8.17, 27.17], [1.48, 0.77, 46.45], [4.2, 0.07, 46.45], [2.72, 8.57, 45.55], [0.01, 1.01, 45.55], [4.4, 2.29, 44.83], [1.69, 2.93, 44.84], [0.29, 0.51, 43.83], [3.01, 0.33, 43.84], [1.58, 8.02, 43.13], [4.29, 1.57, 43.12], [2.8, 2.44, 42.36], [0.09, 2.78, 42.36], [4.19, 0.64, 41.49], [1.48, 0.2, 41.49], [5.41, 8.08, 40.73], [2.7, 1.52, 40.73], [1.17, 2.37, 40.0], [3.88, 2.84, 40.0], [2.61, 0.66, 39.08], [5.33, 0.19, 39.08], [3.79, 8.08, 38.34], [1.08, 1.52, 38.34], [4.97, 2.37, 37.61], [2.26, 2.84, 37.61], [0.99, 0.66, 36.68], [3.7, 0.19, 36.69], [2.17, 8.08, 35.95], [4.88, 1.52, 35.95], [3.35, 2.37, 35.22], [0.63, 2.84, 35.22], [4.79, 0.66, 34.29], [2.08, 0.19, 34.3], [0.54, 8.08, 33.56], [3.25, 1.52, 33.56], [1.76, 2.39, 32.81], [4.44, 2.84, 32.83], [3.2, 0.63, 31.92], [0.48, 0.2, 31.92], [4.41, 8.07, 31.18], [1.69, 1.49, 31.19], [0.2, 2.45, 30.5], [2.87, 2.78, 30.39], [1.57, 0.6, 29.52], [4.37, 0.32, 29.58], [2.95, 8.21, 28.8], [0.08, 1.71, 28.88], [4.1, 2.22, 27.94], [1.33, 2.62, 27.95]], "relaxed_positions_A": [[0.54, 3.92, 7.94], [3.5, 3.25, 7.31], [1.68, 2.15, 7.85], [4.41, 4.22, 8.26], [4.05, 5.78, 8.29], [1.25, 6.98, 9.46], [4.32, 7.54, 9.55], [0.1, 1.23, 9.52], [4.15, 3.62, 9.8], [2.94, 1.24, 9.76], [4.28, 2.06, 10.23], [1.47, 6.64, 11.0], [2.85, 7.35, 11.51], [1.41, 5.08, 11.48], [0.22, 7.45, 11.73], [1.46, 0.93, 11.77], [4.53, 1.91, 11.81], [1.96, 2.87, 12.9], [1.58, 4.43, 12.97], [4.2, 7.08, 13.65], [2.81, 5.11, 13.78], [0.22, 4.67, 13.85], [2.73, 0.29, 13.94], [0.14, 0.74, 14.01], [4.17, 2.7, 14.14], [1.37, 0.06, 14.82], [0.98, 7.25, 14.89], [3.78, 6.43, 15.95], [1.49, 5.32, 16.01], [2.77, 3.1, 16.14], [1.54, 0.69, 16.32], [0.18, 3.02, 16.4], [1.55, 2.23, 16.82], [4.07, 6.52, 17.53], [0.01, 5.73, 17.96], [4.07, 8.06, 18.04], [2.84, 5.65, 18.22], [4.12, 3.43, 18.35], [1.83, 2.32, 18.41], [4.63, 1.5, 19.47], [4.24, 8.68, 19.53], [1.44, 6.04, 20.22], [0.05, 8.01, 20.35], [2.88, 8.45, 20.41], [5.39, 4.08, 20.51], [2.8, 3.64, 20.58], [1.41, 1.67, 20.71], [4.03, 4.31, 21.42], [3.62, 5.87, 21.49], [0.87, 6.38, 22.58], [4.21, 7.9, 22.48], [0.04, 1.31, 22.9], [4.18, 3.67, 22.93], [2.84, 1.36, 22.67], [4.1, 2.11, 23.42], [1.27, 6.67, 24.09], [2.6, 7.6, 24.23], [1.69, 5.47, 25.11], [0.04, 7.53, 24.74], [1.59, 1.08, 25.01], [3.8, 1.79, 24.96], [0.84, 3.12, 25.42], [1.31, 4.33, 26.29], [3.78, 6.48, 26.06], [2.76, 4.43, 27.12], [0.19, 5.14, 27.17], [1.5, 5.15, 46.48], [4.21, 4.46, 46.48], [2.73, 4.21, 45.59], [0.02, 5.4, 45.58], [4.42, 6.67, 44.87], [1.7, 7.31, 44.87], [0.31, 4.89, 43.87], [3.02, 4.72, 43.87], [1.59, 3.66, 43.16], [4.3, 5.95, 43.16], [2.82, 6.82, 42.4], [0.1, 7.16, 42.4], [4.21, 5.03, 41.52], [1.5, 4.58, 41.53], [5.43, 3.71, 40.77], [2.71, 5.9, 40.77], [1.18, 6.75, 40.04], [3.89, 7.22, 40.04], [2.62, 5.04, 39.11], [5.34, 4.57, 39.11], [3.8, 3.71, 38.38], [1.09, 5.9, 38.38], [4.98, 6.75, 37.65], [2.27, 7.22, 37.64], [1.0, 5.04, 36.72], [3.72, 4.57, 36.72], [2.18, 3.71, 35.99], [4.89, 5.9, 35.99], [3.36, 6.75, 35.25], [0.65, 7.22, 35.25], [4.8, 5.04, 34.33], [2.09, 4.57, 34.33], [0.56, 3.71, 33.6], [3.27, 5.9, 33.6], [1.77, 6.77, 32.84], [4.47, 7.21, 32.86], [3.19, 5.04, 31.92], [0.46, 4.59, 31.95], [4.34, 3.71, 31.23], [1.68, 5.9, 31.17], [0.18, 6.78, 30.48], [2.9, 7.25, 30.43], [1.59, 5.11, 29.49], [4.26, 4.48, 29.52], [2.89, 3.38, 28.62], [5.4, 5.72, 28.9], [4.33, 6.97, 28.22], [2.31, 8.14, 27.23], [1.5, 0.78, 46.48], [4.21, 0.08, 46.48], [2.73, 8.58, 45.59], [0.02, 1.02, 45.58], [4.42, 2.3, 44.87], [1.7, 2.94, 44.87], [0.31, 0.52, 43.87], [3.02, 0.34, 43.87], [1.59, 8.03, 43.16], [4.3, 1.58, 43.16], [2.82, 2.45, 42.4], [0.1, 2.79, 42.4], [4.21, 0.65, 41.52], [1.5, 0.21, 41.53], [5.43, 8.08, 40.77], [2.71, 1.52, 40.77], [1.18, 2.38, 40.04], [3.89, 2.85, 40.04], [2.62, 0.67, 39.11], [5.34, 0.2, 39.11], [3.8, 8.08, 38.38], [1.09, 1.52, 38.38], [4.98, 2.38, 37.65], [2.27, 2.85, 37.64], [1.0, 0.67, 36.72], [3.72, 0.2, 36.72], [2.18, 8.08, 35.99], [4.89, 1.52, 35.99], [3.36, 2.38, 35.25], [0.65, 2.85, 35.25], [4.8, 0.67, 34.33], [2.09, 0.2, 34.33], [0.56, 8.08, 33.6], [3.27, 1.52, 33.6], [1.76, 2.39, 32.86], [4.45, 2.85, 32.88], [3.21, 0.64, 31.96], [0.49, 0.21, 31.96], [4.42, 8.08, 31.22], [1.71, 1.5, 31.22], [0.2, 2.45, 30.56], [2.88, 2.79, 30.44], [1.58, 0.61, 29.57], [4.37, 0.33, 29.62], [2.95, 8.2, 28.83], [0.09, 1.71, 28.93], [4.11, 2.22, 27.99], [1.33, 2.64, 28.02]], "largest_force_eV_per_A": 0.081}, "notes_on_the_results": {"warnings": ["The joined cell has rearranged, moving an atom of O in La₂Si₂O₇ by 1.2 Å and an atom of O in GeO₂ by 1.7 Å, and another search could end elsewhere.", "The crystals have begun to react or mix, and the values include that. These atoms have lost at least half of their shortest bonds to their own crystal, and are bonded to the other: 1 O of GeO₂ (from Ge to La)."]}, "run_times": ["structure search with the learned potential PET-MAD and D3 (162 atoms): 542 s on 16 vCPUs (AMD EPYC).", "r²SCAN+rVV10 potentials and edges of a bulk crystal in our DFT code, 2 runs (6 to 44 atoms): 4 to 11 s each on 16 vCPUs (AMD EPYC).", "HSE06 band edges of a bulk crystal in our DFT code (44 atoms): 19 s on 60 vCPUs (AMD EPYC).", "HSE06 band edges of a bulk crystal in our DFT code (6 atoms): 5 s on 16 vCPUs (AMD EPYC).", "r²SCAN+rVV10 relaxation of a slab in our DFT code, 5 runs (66 to 162 atoms): 39 to 676 s each on 16 vCPUs (AMD EPYC).", "r²SCAN+rVV10 single point of a slab in our DFT code, 5 runs (66 to 162 atoms): 43 to 175 s each on 16 vCPUs (AMD EPYC)."]}